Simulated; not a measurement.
{"formula": "RaMnSbF", "space_group": "P4/nmm", "property": "Bader charges", "method": {"name": "r²SCAN+rVV10, with Bader's analysis of the density", "program": "our DFT code", "known_error": "In our tests on over 100 crystals, our DFT code's and VASP's mean charges of an element differed by 0.01 e in the median, and by about 0.3 e at most, in perchlorates, where our DFT code's match a calculation with all the electrons."}, "notes": ["A Bader charge is not an oxidation state: in a salt it's usually smaller, and in an alloy it also counts how the atoms share the space.", "Our own script averages the atoms' charges, and gives any maximum of the density on a bond between two like atoms of a non-metal or metalloid to those atoms.", "The values leave out spin–orbit coupling.", "The remaining notes are on the crystal's structure and ground state.", "Nearly all the compounds of Ra from which the hull is built are copies of like elements' compounds, so a missing competing phase is likelier than usual.", "Without a U, the gap in r²SCAN+rVV10 of a compound with moments on an open d shell can be several times too narrow.", "With spin–orbit coupling a gap in r²SCAN+rVV10 is usually too narrow, so it needn't be nearer the real one than the gap without.", "r²SCAN+rVV10 can choose the wrong magnetic order, or give one to a crystal that really has none."], "values": {"mean_charges_e": {"Ra": 1.58, "Mn": 0.68, "Sb": -1.37, "F": -0.88}, "mean_basin_volumes_Å3": {"Ra": 29.4, "Mn": 16.6, "Sb": 40.9, "F": 15.7}}, "structure": {"origin_choice": 2, "cell": {"a": 4.537, "c": 9.963}, "sites": [["Ra", "2c", 0.25, 0.25, 0.3489], ["Mn", "2a", 0.75, 0.25, 0], ["Sb", "2c", 0.25, 0.25, 0.841], ["F", "2b", 0.75, 0.25, 0.5]], "relaxed_in": "r²SCAN+rVV10", "starting_structure": "a guess, made by putting other elements into another crystal's structure, with its cell estimated from like compounds, by learned potentials and a fit to DFT's volumes"}, "ground_state": {"method": "r²SCAN+rVV10", "program": "our DFT code", "energy_above_hull_meV_per_atom": 0, "magnetic_order": "antiferromagnetic"}, "run_times": {"this_property": ["Our DFT code, r²SCAN+rVV10 single point with Bader charges (8 atoms, 192 k-points, spin-polarised): 2.5 min on 4 vCPUs (Intel Xeon)."]}}